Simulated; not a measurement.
{"series": "added HX (3.1 per nm², or 2/3 for each (1×1) cell of the unreconstructed face), on bare rutile SnO₂(110)", "what_changes": "the halogen X", "about": "These values are gathered from the members' own records, and the series may have further members that aren't given here. A pair of members is compared in the methods that have both. The methods disagree on it if two put it in opposite orders, each by more than any stated margin, and it's otherwise too close to tell if one is within that margin. Signs are counted likewise. A percentage is null where the mean size is within the margin. Agreement between methods doesn't show that they're right.", "quantities": [{"quantity": "the mean energy of HX(g) → HX(surface, split or whole), in eV", "methods_and_checks": ["r²SCAN+rVV10, on the lowest structures that a search on learned potentials and DFT's relaxations found. A mean or a change counts from the starting surface. RPBE, rev-vdW-DF2 and HSE06 are single points on the r²SCAN+rVV10 structures and lattice, and of those only rev-vdW-DF2 has dispersion. The cell keeps the untreated lattice, so a modified layer can be strained. Energies have no zero-point, thermal or spin–orbit terms, and none is a barrier. These values haven't been checked against measurements."], "members": [{"member": "F", "note": "The added atoms lie on the surface, and break none of its back bonds. Still whole: 0 of the 4 HF.", "r²SCAN+rVV10": -2.21, "RPBE": -1.4, "rev-vdW-DF2": -1.86, "HSE06": -1.9}, {"member": "Cl", "note": "The added atoms lie on the surface, and break none of its back bonds. Still whole: 0 of the 4 HCl.", "r²SCAN+rVV10": -2.35, "RPBE": -1.4, "rev-vdW-DF2": -2.0, "HSE06": -2.02}, {"member": "Br", "note": "The added atoms lie on the surface, and break none of its back bonds. Still whole: 0 of the 4 HBr.", "r²SCAN+rVV10": -2.47, "RPBE": -1.47, "rev-vdW-DF2": -2.12, "HSE06": -2.12}], "agreement": {"margin": 0.03, "all methods": {"on_each_member's_sign": {"agree": 3, "disagree": 0}, "on_each_pair's_order": {"agree": 2, "disagree": 0, "too_close_to_tell": 1}}, "RPBE against r²SCAN+rVV10": {"on_each_member's_sign": {"agree": 3, "disagree": 0}, "on_each_pair's_order": {"agree": 2, "disagree": 0, "too_close_to_tell": 1}, "mean_difference": 0.92, "mean_absolute_difference_as_percent_of_the_mean_size": 39.3, "mean_absolute_difference_in_changes_between_members_as_percent_of_their_mean_size": 73.1}, "rev-vdW-DF2 against r²SCAN+rVV10": {"on_each_member's_sign": {"agree": 3, "disagree": 0}, "on_each_pair's_order": {"agree": 3, "disagree": 0}, "mean_difference": 0.35, "mean_absolute_difference_as_percent_of_the_mean_size": 14.9, "mean_absolute_difference_in_changes_between_members_as_percent_of_their_mean_size": 0.0}, "HSE06 against r²SCAN+rVV10": {"on_each_member's_sign": {"agree": 3, "disagree": 0}, "on_each_pair's_order": {"agree": 3, "disagree": 0}, "mean_difference": 0.33, "mean_absolute_difference_as_percent_of_the_mean_size": 14.1, "mean_absolute_difference_in_changes_between_members_as_percent_of_their_mean_size": 15.4}}}, {"quantity": "the rise of the vacuum level over the slab's inside, in eV", "methods_and_checks": ["r²SCAN+rVV10, on the lowest structures that a search on learned potentials and DFT's relaxations found. A mean or a change counts from the starting surface. RPBE, rev-vdW-DF2 and HSE06 are single points on the r²SCAN+rVV10 structures and lattice, and of those only rev-vdW-DF2 has dispersion. The cell keeps the untreated lattice, so a modified layer can be strained. Energies have no zero-point, thermal or spin–orbit terms, and none is a barrier. These values haven't been checked against measurements."], "members": [{"member": "F", "r²SCAN+rVV10": 0.15, "RPBE": 0.22, "rev-vdW-DF2": 0.19, "HSE06": 0.15}, {"member": "Cl", "r²SCAN+rVV10": 0.01, "RPBE": 0.1, "rev-vdW-DF2": 0.01, "HSE06": -0.02}, {"member": "Br", "r²SCAN+rVV10": -0.11, "RPBE": -0.03, "rev-vdW-DF2": -0.14, "HSE06": -0.14}], "agreement": {"margin": 0.03, "all methods": {"on_each_member's_sign": {"agree": 1, "disagree": 0, "too_close_to_tell": 2}, "on_each_pair's_order": {"agree": 3, "disagree": 0}}, "RPBE against r²SCAN+rVV10": {"on_each_member's_sign": {"agree": 1, "disagree": 0, "too_close_to_tell": 2}, "on_each_pair's_order": {"agree": 3, "disagree": 0}, "mean_difference": 0.08, "mean_absolute_difference_as_percent_of_the_mean_size": 88.9, "mean_absolute_difference_in_changes_between_members_as_percent_of_their_mean_size": 7.7}, "rev-vdW-DF2 against r²SCAN+rVV10": {"on_each_member's_sign": {"agree": 2, "disagree": 0, "too_close_to_tell": 1}, "on_each_pair's_order": {"agree": 3, "disagree": 0}, "mean_difference": 0.00333, "mean_absolute_difference_as_percent_of_the_mean_size": 25.9, "mean_absolute_difference_in_changes_between_members_as_percent_of_their_mean_size": 26.9}, "HSE06 against r²SCAN+rVV10": {"on_each_member's_sign": {"agree": 2, "disagree": 0, "too_close_to_tell": 1}, "on_each_pair's_order": {"agree": 3, "disagree": 0}, "mean_difference": -0.02, "mean_absolute_difference_as_percent_of_the_mean_size": 22.2, "mean_absolute_difference_in_changes_between_members_as_percent_of_their_mean_size": 11.5}}}, {"quantity": "the energy to take off SnX₄(g), in eV", "methods_and_checks": ["r²SCAN+rVV10. Each value is one local removal from the lowest structure that a search found, with ligands from within 5 Å. What stays behind was only relaxed, so a value is an upper bound, and can jump by several eV between members with the atom that was within reach and how well its hole heals. All the methods share those structures, so their agreement doesn't make such a jump a trend in etching. None has been checked against a measurement. RPBE, rev-vdW-DF2 and HSE06 are single points on the r²SCAN+rVV10 structures and lattice, and of those only rev-vdW-DF2 has dispersion. The cell keeps the untreated lattice, so a modified layer can be strained. Energies have no zero-point, thermal or spin–orbit terms, and none is a barrier."], "members": [{"member": "F", "note": "Bonds cut: 6 Sn–O and 4 Sn–F. It had none of its 4 ligands, and took 4 from other atoms.", "r²SCAN+rVV10": 8.94, "RPBE": 5.32, "rev-vdW-DF2": 7.53, "HSE06": 7.59}, {"member": "Cl", "note": "Bonds cut: 6 Sn–O and 4 Sn–Cl. It had none of its 4 ligands, and took 4 from other atoms.", "r²SCAN+rVV10": 8.07, "RPBE": 3.91, "rev-vdW-DF2": 6.65, "HSE06": 6.43}, {"member": "Br", "note": "Bonds cut: 6 Sn–O and 4 Sn–Br. It had none of its 4 ligands, and took 4 from other atoms.", "r²SCAN+rVV10": 7.86, "RPBE": 3.51, "rev-vdW-DF2": 6.42, "HSE06": 6.08}], "agreement": {"margin": 0.03, "all methods": {"on_each_member's_sign": {"agree": 3, "disagree": 0}, "on_each_pair's_order": {"agree": 3, "disagree": 0}}, "RPBE against r²SCAN+rVV10": {"on_each_member's_sign": {"agree": 3, "disagree": 0}, "on_each_pair's_order": {"agree": 3, "disagree": 0}, "mean_difference": -4.04, "mean_absolute_difference_as_percent_of_the_mean_size": 48.8, "mean_absolute_difference_in_changes_between_members_as_percent_of_their_mean_size": 67.6}, "rev-vdW-DF2 against r²SCAN+rVV10": {"on_each_member's_sign": {"agree": 3, "disagree": 0}, "on_each_pair's_order": {"agree": 3, "disagree": 0}, "mean_difference": -1.42, "mean_absolute_difference_as_percent_of_the_mean_size": 17.2, "mean_absolute_difference_in_changes_between_members_as_percent_of_their_mean_size": 2.8}, "HSE06 against r²SCAN+rVV10": {"on_each_member's_sign": {"agree": 3, "disagree": 0}, "on_each_pair's_order": {"agree": 3, "disagree": 0}, "mean_difference": -1.59, "mean_absolute_difference_as_percent_of_the_mean_size": 19.2, "mean_absolute_difference_in_changes_between_members_as_percent_of_their_mean_size": 39.8}}}, {"quantity": "the energy to take off H₂O(g), in eV", "methods_and_checks": ["r²SCAN+rVV10. Each value is one local removal from the lowest structure that a search found, with ligands from within 5 Å. What stays behind was only relaxed, so a value is an upper bound, and can jump by several eV between members with the atom that was within reach and how well its hole heals. All the methods share those structures, so their agreement doesn't make such a jump a trend in etching. None has been checked against a measurement. RPBE, rev-vdW-DF2 and HSE06 are single points on the r²SCAN+rVV10 structures and lattice, and of those only rev-vdW-DF2 has dispersion. The cell keeps the untreated lattice, so a modified layer can be strained. Energies have no zero-point, thermal or spin–orbit terms, and none is a barrier."], "members": [{"member": "F", "note": "Bonds cut: 3 Sn–O and 2 O–H. It had none of its 2 ligands, and took 2 from other atoms.", "r²SCAN+rVV10": 3.74, "RPBE": 2.75, "rev-vdW-DF2": 3.36, "HSE06": 3.37}, {"member": "Cl", "note": "Bonds cut: 2 Sn–O and 1 O–H. It had 1 of its 2 ligands, and took 1 from other atoms.", "r²SCAN+rVV10": 3.7, "RPBE": 2.58, "rev-vdW-DF2": 3.24, "HSE06": 3.3}, {"member": "Br", "note": "Bonds cut: 2 Sn–O and 1 O–H. It had 1 of its 2 ligands, and took 1 from other atoms.", "r²SCAN+rVV10": 2.39, "RPBE": 1.44, "rev-vdW-DF2": 2.01, "HSE06": 2.06}], "agreement": {"margin": 0.03, "all methods": {"on_each_member's_sign": {"agree": 3, "disagree": 0}, "on_each_pair's_order": {"agree": 3, "disagree": 0}}, "RPBE against r²SCAN+rVV10": {"on_each_member's_sign": {"agree": 3, "disagree": 0}, "on_each_pair's_order": {"agree": 3, "disagree": 0}, "mean_difference": -1.02, "mean_absolute_difference_as_percent_of_the_mean_size": 31.1, "mean_absolute_difference_in_changes_between_members_as_percent_of_their_mean_size": 12.6}, "rev-vdW-DF2 against r²SCAN+rVV10": {"on_each_member's_sign": {"agree": 3, "disagree": 0}, "on_each_pair's_order": {"agree": 3, "disagree": 0}, "mean_difference": -0.407, "mean_absolute_difference_as_percent_of_the_mean_size": 12.4, "mean_absolute_difference_in_changes_between_members_as_percent_of_their_mean_size": 5.9}, "HSE06 against r²SCAN+rVV10": {"on_each_member's_sign": {"agree": 3, "disagree": 0}, "on_each_pair's_order": {"agree": 3, "disagree": 0}, "mean_difference": -0.367, "mean_absolute_difference_as_percent_of_the_mean_size": 11.2, "mean_absolute_difference_in_changes_between_members_as_percent_of_their_mean_size": 5.2}}}]}